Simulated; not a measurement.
{"series": "Ordered monolayers: R = octyl; Si(110), with one H on each top Si atom; 3.19 molecules per nm²", "what_changes": "the head", "about": "These values are gathered from the members' own records, and the series may have further members that aren't given here. A pair of members is compared in the methods that have both. The methods disagree on it if two put it in opposite orders, each by more than any stated margin, and it's otherwise too close to tell if one is within that margin. Signs are counted likewise. A percentage is null where the mean size is within the margin. Agreement between methods doesn't show that they're right.", "quantities": [{"quantity": "the energy of the equation, per molecule, in eV", "methods_and_checks": ["Plane-wave PAW DFT in VASP 6.6.1, at 0 K with no vibrations. rev-vdW-DF2 relaxed the structures, and r²SCAN+rVV10, optB88-vdW and BEEF-vdW are single points on those. These calculations missed our marks against measured monolayers, as their changes of work function are off by 69 to 87%, mostly too negative, and their energies are unchecked. A second, harder search of 55 random layers found a packing over 0.1 eV lower for 3 of them, by up to 0.3 eV (16%). It moved their changes of work function, which depend strongly on the packing, by about 0.14 eV (12%) on average, and by up to 1.6 eV."], "members": [{"member": "Si–H* + R–CH=CH₂ → Si–CH₂CH₂R*", "rev-vdW-DF2": -1.93, "r²SCAN+rVV10": -1.99, "optB88-vdW": -2.18, "BEEF-vdW": -1.61}, {"member": "Si–H* + R–C≡CH → Si–CH=CHR*", "rev-vdW-DF2": -2.63, "r²SCAN+rVV10": -2.7, "optB88-vdW": -2.87, "BEEF-vdW": -2.35}], "agreement": {"margin": 0.1, "all methods": {"on_each_member's_sign": {"agree": 2, "disagree": 0}, "on_each_pair's_order": {"agree": 1, "disagree": 0}}, "r²SCAN+rVV10 against rev-vdW-DF2": {"on_each_member's_sign": {"agree": 2, "disagree": 0}, "on_each_pair's_order": {"agree": 1, "disagree": 0}, "mean_difference": -0.065, "mean_absolute_difference_as_percent_of_the_mean_size": 2.9, "mean_absolute_difference_in_changes_between_members_as_percent_of_their_mean_size": 1.4}, "optB88-vdW against rev-vdW-DF2": {"on_each_member's_sign": {"agree": 2, "disagree": 0}, "on_each_pair's_order": {"agree": 1, "disagree": 0}, "mean_difference": -0.245, "mean_absolute_difference_as_percent_of_the_mean_size": 10.7, "mean_absolute_difference_in_changes_between_members_as_percent_of_their_mean_size": 1.4}, "BEEF-vdW against rev-vdW-DF2": {"on_each_member's_sign": {"agree": 2, "disagree": 0}, "on_each_pair's_order": {"agree": 1, "disagree": 0}, "mean_difference": 0.3, "mean_absolute_difference_as_percent_of_the_mean_size": 13.2, "mean_absolute_difference_in_changes_between_members_as_percent_of_their_mean_size": 5.7}}}, {"quantity": "the change of work function, in eV", "methods_and_checks": ["Plane-wave PAW DFT in VASP 6.6.1, at 0 K with no vibrations. rev-vdW-DF2 relaxed the structures, and r²SCAN+rVV10, optB88-vdW and BEEF-vdW are single points on those. These calculations missed our marks against measured monolayers, as their changes of work function are off by 69 to 87%, mostly too negative, and their energies are unchecked. A second, harder search of 55 random layers found a packing over 0.1 eV lower for 3 of them, by up to 0.3 eV (16%). It moved their changes of work function, which depend strongly on the packing, by about 0.14 eV (12%) on average, and by up to 1.6 eV."], "members": [{"member": "Si–H* + R–CH=CH₂ → Si–CH₂CH₂R*", "rev-vdW-DF2": -0.54, "r²SCAN+rVV10": -0.54, "optB88-vdW": -0.54, "BEEF-vdW": -0.53}, {"member": "Si–H* + R–C≡CH → Si–CH=CHR*", "rev-vdW-DF2": -0.76, "r²SCAN+rVV10": -0.78, "optB88-vdW": -0.75, "BEEF-vdW": -0.75}], "agreement": {"margin": 0.3, "all methods": {"on_each_member's_sign": {"agree": 2, "disagree": 0}, "on_each_pair's_order": {"agree": 0, "disagree": 0, "too_close_to_tell": 1}}, "r²SCAN+rVV10 against rev-vdW-DF2": {"on_each_member's_sign": {"agree": 2, "disagree": 0}, "on_each_pair's_order": {"agree": 0, "disagree": 0, "too_close_to_tell": 1}, "mean_difference": -0.01, "mean_absolute_difference_as_percent_of_the_mean_size": 1.5, "mean_absolute_difference_in_changes_between_members_as_percent_of_their_mean_size": null}, "optB88-vdW against rev-vdW-DF2": {"on_each_member's_sign": {"agree": 2, "disagree": 0}, "on_each_pair's_order": {"agree": 0, "disagree": 0, "too_close_to_tell": 1}, "mean_difference": 0.005, "mean_absolute_difference_as_percent_of_the_mean_size": 0.8, "mean_absolute_difference_in_changes_between_members_as_percent_of_their_mean_size": null}, "BEEF-vdW against rev-vdW-DF2": {"on_each_member's_sign": {"agree": 2, "disagree": 0}, "on_each_pair's_order": {"agree": 0, "disagree": 0, "too_close_to_tell": 1}, "mean_difference": 0.01, "mean_absolute_difference_as_percent_of_the_mean_size": 1.5, "mean_absolute_difference_in_changes_between_members_as_percent_of_their_mean_size": null}}}]}